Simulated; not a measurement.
{"formula": "SrVOF5", "space_group": "Pbcm", "property": "orbital make-up of the electronic states", "method": {"name": "r²SCAN, with Löwdin's projections of the states", "program": "our DFT code", "known_error": "In our tests on 61 crystals, our DFT code and VASP agreed within 0.05 eV on a centre and 1 point on a share nine times in ten, but another choice of orbitals often changes a share by 10 to 60% of itself, and typically moves a centre by 0.1 eV, or by 0.3 for an early metal's d and 0.7 for a metal's p."}, "notes": ["Our DFT code projects the states on free atoms' orbitals, made orthogonal by Löwdin's method, and our own script averages over energy, so counts and shares are approximate.", "A shell's centre is the mean energy of the middle 80% of its filled states, over all its element's atoms, and its marks are the means around their 10% and 90% points. Its count includes its share of the bonds, so a formally empty shell has one too.", "What a shell has below the lowest energy that is counted, as in the 2s bands of N, O and F, is left out, so its count can be short.", "Energies are from the valence-band top, and states are counted down to −12 eV. A shell may have gaps between its marks, so its centre is a mean and needn't be a level. Weight in a distant band can pull a mark far out, and the centre too.", "The shares of the highest filled and the lowest empty state are means over any states that are degenerate with them. Those within 0.3 eV can differ, since a flatter band nearby can outweigh that state.", "The rest of the states lies in shells that aren't named, such as most elements' outer s, or in no orbital, as between the atoms. Most metals' empty p shells aren't projected on, so their neighbours' counts and shares take in part of that weight.", "The empty d shell of Sr is projected on for the shares, and not for the counts.", "The d shell of Sr is wide enough to take in part of the neighbours' states, so its weight in the filled states can be too high.", "The remaining notes are on the crystal's structure and ground state.", "In our tests on thirteen oxides of pentavalent V, the gap in r²SCAN was from 13% narrower than the measured one to 30% wider, and more often wider."], "values": {"filled_shells": {"V 3d": {"electrons_per_atom": 2.7, "centre_eV": -3.0, "lower_mark_eV": -4.0, "upper_mark_eV": -0.8}, "O 2p": {"electrons_per_atom": 4.4, "centre_eV": -1.23, "lower_mark_eV": -3.1, "upper_mark_eV": -0.3}, "F 2p": {"electrons_per_atom": 5.6, "centre_eV": -1.99, "lower_mark_eV": -3.7, "upper_mark_eV": -0.4}}, "shares_within_0.3_eV_of_the_valence_band_top_percent": {"F 2p": 81, "O 2p": 14, "V 3d": 2, "Sr 4d": 1, "the rest": 1}, "shares_within_0.3_eV_of_the_conduction_band_bottom_percent": {"V 3d": 80, "F 2p": 17, "Sr 4d": 1, "the rest": 2}, "shares_of_the_highest_filled_state_percent": {"F 2p": 92, "O 2p": 6, "V 3d": 1, "the rest": 1}, "shares_of_the_lowest_empty_state_percent": {"V 3d": 81, "F 2p": 17, "Sr 4d": 1, "the rest": 2}}, "structure": {"cell": {"a": 4.754, "b": 9.703, "c": 9.34}, "sites": [["Sr", "4c", 0.0039, 0.25, 0], ["V", "4d", 0.3953, 0.5487, 0.25], ["O", "4d", 0.3532, 0.9441, 0.25], ["F", "4d", 0.0515, 0.6883, 0.25], ["F", "8e", 0.1778, 0.0315, 0.6105], ["F", "8e", 0.5132, 0.6694, 0.1108]], "relaxed_in": "r²SCAN", "starting_structure": "a guess, made by putting other elements into another crystal's structure, and relaxing or resizing it with learned potentials"}, "ground_state": {"method": "r²SCAN", "program": "our DFT code", "energy_above_hull_meV_per_atom": 0, "magnetic_order": "none"}, "run_times": {"this_property": ["Our DFT code, r²SCAN single point with density of states, 2 runs (32 atoms, 54 k-points, 432-point k-mesh for the density of states): 47 to 55 s each on 16 vCPUs (AMD EPYC).", "Of these, the runs added for the analysis of the shells (methods run: r²SCAN) used 13 vCPU-minutes.", "Of these, the runs added for the analysis of the band edges (methods run: r²SCAN) used 15 vCPU-minutes.", "A calculation may also rest on runs that weren't added for it."]}}